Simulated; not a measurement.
{"property": "segregation of a dopant, solute or vacancy to a planar fault", "host": "Rh", "host_structure": "fcc", "fault": "top of the slip by 1/6[1 1 -2] on (1 1 1)", "guest": "W on a site of Rh", "series": ["Guests on sites of Rh at the top of the slip by 1/6[1 1 -2] on (1 1 1) in fcc Rh"], "definition": "A segregation energy is that of the cell with the guest at a site, less that with it at the reference, 9.9 Å from the fault's middle. A negative one means that the fault binds the guest. The crystal has slipped by 0.56 of the vector, where its energy is highest, so a negative one lowers the barrier to slip.", "method": "r²SCAN, with plane waves and PAW, in a fixed periodic cell of 120 sites, in which the faults lie 22 Å apart and the guest 9.3 Å from its images. The learned potential PET-MAD, which knows no charge, relaxed 15 starts, with the guest or its neighbours pushed off each site. r²SCAN relaxed every atom, from each ideal site, keeping each start's symmetry, with each atomic plane's centre held sideways. The plane waves faded out smoothly about a cutoff of 450 eV, with Gaussian smearing of 0.2 eV, and energies are taken to zero width. It was relaxed on 4×4×1 k-points, and its energy is on 7×7×2. The DFT code's search for lower electronic states ran on each final structure, on the coarser mesh, and included magnetic ones. PBEsol and RPBE repeated the main sites as single points on r²SCAN's structures, at 360 and 360 eV. The structures were scaled by 0.995 for PBEsol and 1.014 for RPBE, which brings the pure host to that functional's own volume. There is no spin–orbit coupling, and no vibration or temperature. Neighbours are listed out to 3.28 Å, or to 1.22 times the nearest one's distance if that is more.", "known_errors": "These segregation energies haven't been checked against measurements. Wider or longer cells, or denser k-meshes, moved the energies of ten substitutional solutes in nonmagnetic elemental metals by 0.005 eV (5%) on average, and at most by 0.02. Larger cells weren't tried in compounds. A search with three times the starts and no symmetry changed one of 13 cases drawn at random, none of them an interstitial, by over 0.01 eV. That was Ni in TiN, by 0.06, which can leave its site in several directions. A metal's expansion is an estimate, corrected by the finer mesh's stress and a guessed stiffness, and can differ by 0.05 Å from its relaxed structure's.", "segregation_energy_on_the_site_nearest_the_fault's_middle_eV": {"r2SCAN": 0.077, "PBEsol": 0.066, "RPBE": 0.077}, "agreement": "The methods agree on the sign. They span 0.011, or 15% of their mean size.", "lowest_site_near_the_fault": {"height_ang": -3.32, "segregation_energy_eV": {"r2SCAN": -0.139, "PBEsol": -0.136, "RPBE": -0.125}}, "sites": [{"height_ang": -1.14, "segregation_energy_eV": {"r2SCAN": 0.077, "PBEsol": 0.066, "RPBE": 0.077}, "r2SCAN": {"without_the_guest": {"neighbours_ang": "2 Rh at 2.649, 3 Rh at 2.680, 6 Rh at 2.688, 1 Rh at 3.193", "bader_charge_e": -0.01}, "neighbours_ang": "2 Rh at 2.617, 2 Rh at 2.647, 1 Rh at 2.663, 2 Rh at 2.674, 2 Rh at 2.678, 2 Rh at 2.688, 1 Rh at 3.158", "move_off_the_site_ang": 0.03, "bader_charge_e": 1.17, "segregation_on_the_coarser_mesh_eV": 0.057}}, {"height_ang": -3.32, "segregation_energy_eV": {"r2SCAN": -0.139, "PBEsol": -0.136, "RPBE": -0.125}, "r2SCAN": {"without_the_guest": {"neighbours_ang": "3 Rh at 2.680, 9 Rh at 2.687", "bader_charge_e": 0.01}, "neighbours_ang": "2 Rh at 2.643, 3 Rh at 2.654, 4 Rh at 2.670, 2 Rh at 2.691, 1 Rh at 2.705", "move_off_the_site_ang": 0.04, "bader_charge_e": 1.19, "segregation_on_the_coarser_mesh_eV": -0.151}}, {"height_ang": -5.52, "segregation_energy_eV": {"r2SCAN": 0.007}, "r2SCAN": {"without_the_guest": {"neighbours_ang": "12 Rh at 2.687", "bader_charge_e": 0.0}, "neighbours_ang": "7 Rh at 2.666, 5 Rh at 2.670", "move_off_the_site_ang": 0.0, "bader_charge_e": 1.18, "segregation_on_the_coarser_mesh_eV": 0.007}}, {"height_ang": -7.71, "segregation_energy_eV": {"r2SCAN": 0.018}, "r2SCAN": {"without_the_guest": {"neighbours_ang": "12 Rh at 2.688", "bader_charge_e": 0.0}, "neighbours_ang": "6 Rh at 2.666, 6 Rh at 2.671", "move_off_the_site_ang": 0.0, "bader_charge_e": 1.18, "segregation_on_the_coarser_mesh_eV": 0.02}}, {"height_ang": -9.91, "role": "the reference", "stands_at_eV": 0.0, "r2SCAN": {"without_the_guest": {"neighbours_ang": "12 Rh at 2.688", "bader_charge_e": 0.0}, "neighbours_ang": "6 Rh at 2.666, 6 Rh at 2.671", "move_off_the_site_ang": 0.0, "bader_charge_e": 1.18}}], "change_in_the_fault's_energy_for_each_percent_of_those_sites_mJ_per_m2": {"about": "It's an estimate for dilute guests spread at random, with no segregation. One part sums the energies on the 6 atomic planes of Rh nearest the fault, and is uncertain by about 2.8, from the reference alone. The other is from the fault's own stress, as each per cent changes the lattice by +0.044%, taken as alike along all axes.", "r2SCAN": -2.9, "its_parts": {"from_the_sites": -2.8, "from_the_lattice": -0.1}}, "relaxation_volume_at_the_reference_from_the_cell's_pressure_r2SCAN_ang3": 1.8, "clean_fault_r2SCAN": {"energy_mJ_per_m2": 496, "expansion_along_the_normal_ang": 0.06, "volume_for_each_site_ang3": 13.77}, "perfect_crystal_r2SCAN": {"space_group": "Fm-3m (225)", "unstrained_cell_to_which_the_indices_refer": {"a_ang": 3.801, "b_ang": 3.801, "c_ang": 3.801, "alpha": 90.0, "beta": 90.0, "gamma": 90.0}, "bulk_modulus_at_fixed_shape_and_sites_GPa": 281}, "structures_r2SCAN": {"about": "The atoms are those nearest the guest, in Å from it, with z along the fault's normal.", "cell_ang": [[8.063, -4.655, 0.0], [0.0, 9.311, 0.0], [-0.591, 1.21, 22.007]], "at_a_height_of_-1.14_ang": ["W 0.000 0.000 0.000", "Rh -0.566 1.234 2.237", "Rh 0.784 -1.106 2.239", "Rh -2.647 0.023 -0.036", "Rh -1.306 -2.303 -0.035", "Rh -1.311 -0.756 -2.191", "Rh 1.348 -0.757 -2.181", "Rh 0.018 1.547 -2.182", "Rh 1.355 -2.309 -0.027", "Rh -1.324 2.329 -0.031", "Rh 2.687 0.016 -0.026", "Rh 1.357 2.320 -0.026", "Rh -1.919 -1.107 2.251", "Rh 2.115 1.222 2.269", "Rh 0.020 -3.101 -2.215", "Rh -2.677 1.569 -2.216", "Rh 2.712 1.566 -2.206", "Rh -0.576 -3.439 2.258", "Rh -3.267 1.222 2.259", "Rh 0.773 3.549 2.258", "Rh 3.459 -1.105 2.257", "Rh -0.571 -0.329 4.434", "Rh 2.108 -3.434 2.255", "Rh -1.920 3.545 2.254", "Rh -4.005 -2.312 -0.021", "Rh -2.670 -3.089 -2.211", "Rh 0.018 -4.644 -0.024", "Rh -4.015 2.338 -0.024", "Rh -1.323 0.786 -4.397", "Rh 0.019 -1.539 -4.397"], "at_the_reference": ["W 0.000 0.000 0.000", "Rh 1.332 2.308 0.000", "Rh -1.333 -2.308 0.001", "Rh 2.666 0.000 0.002", "Rh 1.334 -2.308 0.001", "Rh -1.334 2.309 -0.001", "Rh -2.667 0.001 0.000", "Rh 1.334 -0.770 -2.181", "Rh -1.334 -0.770 -2.181", "Rh 0.000 -1.540 2.182", "Rh -1.334 0.770 2.182", "Rh 0.000 1.541 -2.182", "Rh 1.335 0.771 2.184", "Rh 0.000 -3.109 -2.197", "Rh 2.694 1.555 -2.197", "Rh -2.694 -1.554 2.198", "Rh 2.693 -1.555 2.199", "Rh -2.694 1.555 -2.198", "Rh 0.000 3.110 2.198", "Rh 1.342 0.775 -4.388", "Rh 0.000 -1.550 -4.389", "Rh 4.032 -0.778 -2.194", "Rh -4.032 -2.327 0.000", "Rh -2.689 -3.102 -2.195", "Rh -1.342 -0.774 4.390", "Rh 0.000 -4.655 0.000", "Rh 2.689 -3.102 -2.194", "Rh 4.031 -2.327 0.000", "Rh -1.343 0.775 -4.389", "Rh 0.000 1.550 4.390"]}, "run_times": ["r²SCAN relaxation of the perfect crystal, in the DFT code (1 atoms): 13 s on 8 vCPUs (AMD EPYC).", "r²SCAN single points of the perfect crystal, in the DFT code (10 atoms): 175 s on 8 vCPUs (AMD EPYC).", "r²SCAN relaxations and single points along a slip, in the DFT code, 2 runs (10 atoms): 179 to 1,861 s each on 16 vCPUs (AMD EPYC).", "a search of a guest's sites and forms on the learned potential PET-MAD (120 atoms): 39 s on 16 vCPUs (AMD EPYC).", "r²SCAN runs of the wide cell without a guest, in the DFT code, 2 runs (120 atoms): 679 to 1,125 s each on 16 vCPUs (AMD EPYC, Intel Xeon).", "r²SCAN relaxation and single point of a guest at one site, in the DFT code, 5 runs (120 atoms): 1,696 to 7,914 s each on 16 vCPUs (AMD EPYC, Intel Xeon).", "PBEsol search for the perfect crystal's volume, in the DFT code (1 atoms): 7 s on 8 vCPUs (AMD EPYC).", "PBEsol single points on r²SCAN's structures, in the DFT code, 3 runs (120 atoms): 951 to 1,341 s each on 16 vCPUs (Intel Xeon, Intel Xeon 6975P-C).", "RPBE search for the perfect crystal's volume, in the DFT code (1 atoms): 8 s on 8 vCPUs (AMD EPYC).", "RPBE single points on r²SCAN's structures, in the DFT code, 3 runs (120 atoms): 879 to 2,626 s each on 16 vCPUs (Intel Xeon)."]}